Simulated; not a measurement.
{"formula": "Zr5TaRh6", "space_group": "C2/m", "property": "orbital make-up of the electronic states", "method": {"name": "r²SCAN, with Löwdin's projections of the states", "program": "our DFT code", "known_error": "In our tests on 61 crystals, our DFT code and VASP agreed within 0.05 eV on a centre and 1 point on a share nine times in ten, but another choice of orbitals often changes a share by 10 to 60% of itself, and typically moves a centre by 0.1 eV, or by 0.3 for an early metal's d and 0.7 for a metal's p."}, "notes": ["Our DFT code projects the states on free atoms' orbitals, made orthogonal by Löwdin's method, and our own script averages over energy, so counts and shares are approximate.", "A shell's centre is the mean energy of the middle 80% of its filled states, over all its element's atoms, and its marks are the means around their 10% and 90% points. Its count includes its share of the bonds, so a formally empty shell has one too.", "Energies are from the Fermi level, and states are counted down to −12 eV, or −17 for Zr 4d and Ta 5d. A shell may have gaps between its marks, so its centre is a mean and needn't be a level. Weight in a distant band can pull a mark far out, and the centre too.", "Densities of states are of both spins, and are converged to about 5%, except beside narrow peaks and in dips. Those at the Fermi level are averaged over about 0.1 eV, so beside a steep edge they take in its tail.", "The rest of the states lies in shells that aren't named, such as most elements' outer s, or in no orbital, as between the atoms. Most metals' empty p shells aren't projected on, so their neighbours' counts and shares take in part of that weight.", "These states are calculated without spin–orbit coupling, which would split Ta 5d."], "structure": {"cell": {"a": 15.363, "b": 4.303, "c": 6.627, "beta": 102.45}, "sites": [["Zr", "2a", 0, 0, 0], ["Zr", "4i", 0.3231, 0, 0.9113], ["Zr", "4i", 0.3247, 0, 0.4125], ["Ta", "2c", 0, 0, 0.5], ["Rh", "4i", 0.1406, 0, 0.3239], ["Rh", "4i", 0.1407, 0, 0.8169], ["Rh", "4i", 0.4999, 0, 0.2663]], "relaxed_in": "r²SCAN", "starting_structure": "a guess, made by putting other elements into another crystal's structure, and relaxing or resizing it with learned potentials"}, "values": {"filled_shells": {"Zr 4d": {"electrons_per_atom": 2.9, "centre_eV": -2.63, "lower_mark_eV": -4.6, "upper_mark_eV": -0.5}, "Ta 5d": {"electrons_per_atom": 3.8, "centre_eV": -3.48, "lower_mark_eV": -5.0, "upper_mark_eV": -0.7}, "Rh 4d": {"electrons_per_atom": 8.3, "centre_eV": -3.21, "lower_mark_eV": -4.6, "upper_mark_eV": -1.6}}, "states_at_the_fermi_level_per_eV_per_atom": 0.45, "mean_states_per_eV_per_atom_in_ranges_from_the_fermi_level": {"−1.5 to 0 eV": 0.6, "−0.3 to 0 eV": 0.45, "0 to 0.3 eV": 0.43, "0 to 1.5 eV": 0.88}, "shares_at_the_fermi_level_percent": {"Zr 4d": 39, "Rh 4d": 28, "Ta 5d": 7, "the rest": 27}, "states_at_the_fermi_level_per_eV_per_atom_of_its_element": {"Zr 4d": 0.42, "Ta 5d": 0.37, "Rh 4d": 0.25}}, "ground_state": {"method": "r²SCAN", "program": "our DFT code", "energy_above_hull_meV_per_atom": 0, "magnetic_order": "none"}, "notes_on_the_results": {"notes": ["Within 1.5 eV of the Fermi level the density of states, per eV and atom and averaged over about 0.1 eV, is highest (1.30) at +1.25 eV. Within 1.5 eV of the Fermi level it is lowest (0.42) at +0.20 eV."]}, "run_times": {"this_property": ["Our DFT code, r²SCAN single point with density of states (12 atoms, 486 k-points, 2,560-point k-mesh for the density of states): 98 s on 16 vCPUs (AMD EPYC)."]}}